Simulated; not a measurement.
{"material": "amorphous Si₅₈Ta₂₈Al₁₄ oxynitride with 22% N", "family": "silicate, aluminate and oxynitride glasses", "design": {"Al": 14, "Mg": 0, "Sr": 0, "La": 0, "Y": 0, "Sc": 0, "Ta": 28, "Ti": 0, "nitrogen": 22}, "nominal_atomic_percent": {"Si": 20.25, "Ta": 9.77, "Al": 4.89, "O": 50.77, "N": 14.32}, "method": "One small cell of this glass, which a learned potential quenched from the melt. r²SCAN in the DFT code relaxed the atoms without spin, in a cell whose volume the potential had set, and HSE06 was run on the result. A gap lies between a cell's highest filled and lowest empty levels at Γ, so tail and defect states count. The formation energy is from the elements' crystals and O₂ and N₂ molecules, with no correction. The quench is many orders of magnitude faster than any real melt's, and the glass has no hydrogen or pores, so a deposited film may be denser or lighter. This composition may crystallise, unmix or lose nitrogen when it is really melted.", "check_against_measurements": "None of these values has been checked against measurements.", "atoms_in_the_cell": {"Al": 4, "N": 12, "O": 42, "Si": 17, "Ta": 8}, "shows_crystalline_order": false, "formation_energy_ev_per_atom": -2.432, "r2scan_gap_ev": 2.848, "hse06_gap_ev": 3.879, "relaxation": {"converged": true, "steps": 7, "energy_change_ev": -0.226, "largest_force_left_ev_per_angstrom": 0.028}, "structure_from_the_learned_potential": {"cubic_cell_side_angstrom": 10.587, "positions_angstrom": {"Al": [[9.859, 6.304, 10.191], [2.827, 0.193, 6.537], [4.837, 4.767, 3.782], [5.158, 0.48, 2.483]], "N": [[6.402, 1.464, 1.556], [4.067, 10.075, 7.724], [1.787, 5.769, 6.784], [0.575, 2.458, 0.661], [7.945, 2.705, 9.674], [8.055, 6.54, 9.435], [7.846, 0.83, 4.139], [9.779, 0.13, 6.036], [5.883, 9.985, 5.713], [3.92, 3.738, 7.835], [1.407, 6.703, 3.853], [1.066, 10.391, 1.638]], "O": [[0.055, 1.218, 3.8], [9.13, 0.686, 1.668], [5.322, 5.947, 6.737], [5.175, 3.717, 2.497], [5.697, 9.484, 3.014], [6.326, 2.179, 6.141], [6.655, 0.413, 8.123], [1.589, 9.988, 7.784], [2.84, 7.735, 8.322], [10.314, 6.559, 1.31], [0.352, 7.978, 6.016], [7.013, 4.465, 0.909], [2.814, 9.543, 10.23], [4.026, 6.133, 3.179], [2.341, 10.481, 4.866], [2.467, 2.447, 2.872], [0.925, 3.348, 8.308], [3.797, 8.332, 4.484], [9.271, 2.905, 5.105], [10.046, 5.541, 5.426], [3.543, 3.306, 10.545], [5.065, 1.303, 4.038], [1.15, 3.603, 5.159], [5.388, 5.05, 9.648], [7.986, 2.995, 2.642], [1.833, 5.116, 1.659], [6.321, 7.549, 4.674], [6.896, 3.969, 7.759], [0.47, 6.871, 9.041], [7.78, 6.747, 6.694], [3.991, 3.954, 5.126], [2.72, 8.175, 1.999], [2.68, 5.455, 9.41], [9.352, 2.088, 7.651], [9.592, 4.558, 9.96], [6.414, 4.985, 4.795], [10.357, 4.567, 3.114], [2.525, 1.856, 6.584], [6.331, 8.441, 8.072], [8.921, 8.729, 8.088], [3.485, 0.12, 1.984], [10.191, 0.726, 9.815]], "Si": [[6.31, 0.927, 4.984], [9.365, 1.271, 4.854], [5.719, 9.822, 7.433], [2.522, 9.582, 1.223], [10.264, 4.102, 4.677], [6.539, 6.372, 5.723], [7.736, 7.588, 8.119], [0.818, 6.477, 5.52], [3.927, 4.428, 9.389], [10.52, 0.803, 0.821], [2.903, 9.288, 8.637], [3.005, 7.335, 3.41], [7.888, 1.355, 2.462], [1.877, 6.435, 8.368], [5.385, 8.854, 4.451], [0.591, 5.85, 2.485], [6.541, 3.207, 1.849]], "Ta": [[10.382, 9.395, 7.096], [2.097, 3.642, 6.839], [7.315, 4.717, 9.683], [2.164, 3.345, 1.258], [1.781, 0.741, 3.331], [10.056, 2.73, 9.437], [5.272, 4.015, 6.525], [7.54, 2.076, 7.938]]}}, "structure_relaxed_by_dft": {"cubic_cell_side_angstrom": 10.587, "positions_angstrom": {"Al": [[9.848, 6.309, 10.195], [2.829, 0.171, 6.521], [4.898, 4.802, 3.789], [5.174, 0.471, 2.476]], "N": [[6.416, 1.472, 1.584], [4.069, 10.065, 7.733], [1.764, 5.751, 6.789], [0.546, 2.481, 0.67], [7.965, 2.68, 9.69], [8.071, 6.547, 9.448], [7.832, 0.859, 4.134], [9.786, 0.117, 6.016], [5.838, 10.009, 5.706], [3.925, 3.706, 7.831], [1.399, 6.69, 3.85], [1.075, 10.399, 1.677]], "O": [[0.061, 1.243, 3.789], [9.134, 0.686, 1.663], [5.326, 5.927, 6.787], [5.252, 3.759, 2.503], [5.705, 9.483, 3.019], [6.321, 2.166, 6.163], [6.698, 0.367, 8.117], [1.588, 9.978, 7.765], [2.841, 7.736, 8.334], [10.286, 6.579, 1.322], [0.344, 7.97, 6.033], [7.049, 4.444, 0.864], [2.78, 9.558, 10.241], [4.019, 6.131, 3.19], [2.318, 10.453, 4.837], [2.487, 2.492, 2.849], [0.91, 3.318, 8.274], [3.782, 8.329, 4.481], [9.284, 2.899, 5.116], [10.039, 5.545, 5.415], [3.511, 3.324, 10.545], [5.064, 1.315, 4.018], [1.156, 3.619, 5.161], [5.385, 5.032, 9.607], [8.048, 3.001, 2.586], [1.787, 5.136, 1.626], [6.278, 7.564, 4.733], [6.961, 3.965, 7.756], [0.475, 6.885, 9.062], [7.787, 6.731, 6.715], [4.039, 3.957, 5.132], [2.728, 8.175, 1.998], [2.658, 5.433, 9.387], [9.351, 2.052, 7.656], [9.617, 4.552, 9.915], [6.428, 5.004, 4.834], [10.362, 4.559, 3.111], [2.536, 1.839, 6.56], [6.302, 8.406, 8.043], [8.906, 8.733, 8.069], [3.485, 0.121, 2.017], [10.215, 0.712, 9.835]], "Si": [[6.282, 0.947, 4.988], [9.355, 1.261, 4.847], [5.727, 9.814, 7.426], [2.529, 9.593, 1.246], [10.269, 4.11, 4.675], [6.53, 6.377, 5.757], [7.73, 7.587, 8.129], [0.813, 6.473, 5.525], [3.916, 4.42, 9.375], [10.527, 0.809, 0.848], [2.893, 9.29, 8.646], [3.0, 7.337, 3.41], [7.898, 1.36, 2.455], [1.866, 6.443, 8.363], [5.362, 8.861, 4.452], [0.555, 5.869, 2.491], [6.587, 3.204, 1.843]], "Ta": [[10.372, 9.392, 7.099], [2.074, 3.618, 6.838], [7.303, 4.73, 9.653], [2.125, 3.375, 1.243], [1.794, 0.782, 3.337], [10.012, 2.716, 9.435], [5.274, 4.016, 6.531], [7.543, 2.054, 7.955]]}}, "run_times": ["a learned potential's quench at 7 K/ps in LAMMPS, 4 melts to a run, 4 runs (398 to 401 atoms): 2,659 to 3,710 s each on 4 vCPUs (AMD EPYC, Intel Xeon).", "a learned potential's quench of 6 small cells in LAMMPS (83 atoms): 205 s on 4 vCPUs (AMD EPYC).", "r²SCAN relaxation, 6 runs (80 to 83 atoms): 44 to 97 s each on 16 vCPUs (Intel Xeon).", "r²SCAN single point, 6 runs (80 to 83 atoms): 6 to 22 s each on 16 vCPUs (Intel Xeon).", "HSE06 single point, 6 runs (80 to 83 atoms): 16 to 48 s each on 16 vCPUs (Intel Xeon)."]}